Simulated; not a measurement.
{"reaction": "GaF3 + SiCl(CH3)3 → GaClF2 + SiF(CH3)3", "what": "Exchange of ligands in the gas: F on Ga changes places with Cl on the Si of SiCl(CH3)3.", "about": "One reaction of two uncharged molecules in the gas. The first is a precursor for atomic layer or chemical vapour deposition, a fragment of one or the product of its earlier exchanges, and the other a co-reactant, etchant, by-product or radical that it may meet. Such reactions run where doses overlap, and are only analogues of those on a surface. The reaction was listed by rule, so the same pair may react faster in another way, and its molecules may never have been made. Each is taken as a monomer, though some, such as BH3 and many of Al's, dimerise. Formulas show which atoms are joined, and no multiple bonds.", "method": {"program": "PySCF 2.15.1, in Gaussian basis sets with density fitting. Elements beyond Kr have scalar-relativistic core potentials, and lighter ones no relativity.", "search": "The learned potential OrbMol-v2 searched each molecule's shapes, conformers and spins. It sought the path from random guesses with the bonds half made, and by drawing the free molecules together, and followed each saddle down on both sides. Isomers of one complex are taken to interconvert freely.", "structures": "The lowest few forms of each molecule and the lowest path's saddles were relaxed in ωB97X-D3(BJ), in def2-TZVP with def2-SVP on C and H. So were that path's intermediates, and the reactants' complex and the deepest one where the potential binds them by over 34 kJ/mol, in one whole spin. That functional also gave the harmonic vibrations (by finite differences), the dipoles, the Mayer bond orders and the Hirshfeld charges, whose free atoms are spherical, spin-restricted Hartree–Fock ones.", "energies": "Single points on those structures in def2-TZVPD, with no counterpoise correction. ωB97M-V is the main method, and each molecule has the spin that is lowest in it. Open shells are unrestricted, and so is a singlet saddle, pair's complex or molecule with a partly filled d shell, where ωB97X-D3(BJ) finds that lower. Those states were tested for stability only in that functional, from which the others start. The d⁰ molecules of Cr, Ru and Os were tested too, unless a doubt says otherwise, but are taken as open shells only where all four functionals prefer that by 8 kJ/mol or more, since exact exchange favours it. Other singlet molecules are restricted and untested. r²SCAN has no exact exchange, and usually puts barriers too low. Spin–orbit coupling is left out, but for the levels of free O, OH and halogen atoms, which are from separate first-order PBE0 runs in our DFT code.", "CCSD(T)": "On restricted Hartree–Fock orbitals with a frozen core, in def2-TZVPP, plus MP2's change on going to def2-QZVPP. It isn't extrapolated to a complete basis. Transition metals' outer s and p shells, and the d shells of Ga to Br and In to I, are correlated in these valence bases with no counterpoise correction, which overbinds their saddles and complexes (by up to 26 kJ/mol, or 39%, in a few tests in MP2).", "thermal_terms": "Ideal gases at 1 bar, of rigid rotors with unscaled harmonic vibrations, each in one conformer. The entropy of modes under about 100 cm⁻¹ is damped by Grimme's formula. All the methods share these terms.", "rates": "Transition-state theory from the free reactants over each saddle, with Eckart's tunnelling. That is in series with their meeting, as hard spheres 5 Å across, and with the products' parting, by detailed balance with such a meeting (or for a single product, with its falling apart at kT/h). They're forward rates, in the limit of high pressure, with any complex in a steady state. An error of 10 kJ/mol changes one eightfold at 300 °C. The shared entropies' error can be tenfold too, and isn't in the spread."}, "known_errors": ["Against measurements on small molecules, ωB97M-V missed three of our five marks. Its reaction enthalpies are off by 7 kJ/mol on average (8%) in 27 cases with no transition metal, which passed, and by 20 (24%) in 14 with one, which missed. Its 16 rates of abstraction are off threefold on average, which passed. Its 12 other rates are off twentyfold, and their changes between like cases by 106%, which missed. The worst are its only two of transition metals: Ti(NMe2)4 with NH3 is ten million times too slow, for no known reason, and Fe(CO)4 with H2, which changes spin, 20,000 times too fast. Its 20 activation energies are off by 7 kJ/mol (42%), which missed. In that order CCSD(T), which lacks that Ti case, is off by 6%, 16%, elevenfold, eightfold and 21%. Four more cases have no calculated rate. Nearly all the rates are of silanes and germanes, and none is of Mo, W, Ru, Rh or Ir, nor of an exchange between centres, a silylation, an addition to an oxo or a transfer of O.", "In 47 random cases with a rate, most of them small, a separate search from other random starts gave one over ten times higher in 1 (2%), by 300,000 times, and over ten times lower in 2.", "DFT refines only the potential's lowest saddle for a stage, unless that fails. "], "molecules": {"GaF3": {"spin": "singlet", "reacting_bonds": ["Ga–F 1.73 Å, order 1.06"], "charges_e": ["Ga +0.83"], "dipole_D": 0.02, "symmetry_number": 6}, "SiCl(CH3)3": {"spin": "singlet", "reacting_bonds": ["Si–Cl 2.08 Å, order 1.09"], "charges_e": ["Si +0.39"], "dipole_D": 2.32, "symmetry_number": 3}, "GaClF2": {"spin": "singlet", "reacting_bonds": ["Ga–Cl 2.09 Å, order 1.22"], "charges_e": ["Ga +0.72"], "dipole_D": 0.96, "symmetry_number": 2}, "SiF(CH3)3": {"spin": "singlet", "reacting_bonds": ["Si–F 1.62 Å, order 1.07"], "charges_e": ["Si +0.45"], "dipole_D": 1.9, "symmetry_number": 3}}, "reaction_enthalpy_at_298_K_kJ_mol": {"ωB97M-V": -74.2, "PW6B95-D3(BJ)": -74.8, "PBE0-D3(BJ)": -70.8, "r²SCAN-D4": -74.5, "CCSD(T)": -75.4, "range": "4.6 kJ/mol, 6% of their mean size", "signs": "agree"}, "of_which_zero_point_kJ_mol": 0.1, "reaction_entropy_at_298_K_J_mol_K": 10.2, "ωB97M-V_reaction_free_energy_at_1_bar_kJ_mol": {"100 °C": -77.9, "200 °C": -78.9, "300 °C": -79.7, "400 °C": -80.6}, "paths": [{"whole_spin": "singlet", "tries": 128, "path": "The lowest found. A lower one may exist.", "stages": [{"saddle_between": "the reactants' complex and the products' complex, by descents on the potential, whose saddle is like this one", "imaginary_mode_cm-1": "172i", "enthalpy_over_the_free_reactants_at_298_K_kJ_mol": {"ωB97M-V": -36.3, "PW6B95-D3(BJ)": -33.8, "PBE0-D3(BJ)": -29.8, "r²SCAN-D4": -38.5, "CCSD(T)": -29.4, "range": "9.1 kJ/mol, 27% of their mean size", "signs": "agree"}, "of_which_zero_point_kJ_mol": 4.0, "entropy_at_298_K_J_mol_K": -165.6, "parting": ["Ga–F 1.86 Å, order 0.60", "Si–Cl 2.53 Å, order 0.48"], "forming": ["Ga–Cl 2.22 Å, order 0.73", "Si–F 2.03 Å, order 0.41"], "charge_on_the_first_reactants_atoms_e": -0.19, "structure_Å": "Ga 0.00 0.00 0.00; F -1.13 1.09 -0.76; F 1.59 0.86 0.43; F 0.37 -1.52 -0.77; C 3.29 -0.74 1.69; H 3.84 -0.41 0.80; H 2.69 -1.62 1.41; H 4.00 -1.05 2.47; Si 2.18 0.59 2.35; C 2.61 2.39 2.28; H 1.69 2.99 2.32; H 3.23 2.66 3.15; H 3.14 2.66 1.35; C 1.92 0.24 4.17; H 1.63 -0.81 4.37; H 2.89 0.43 4.67; H 1.17 0.90 4.63; Cl -0.22 -0.20 2.20"}], "lowest_complexes_found": [{"what": "the products' complex", "enthalpy_over_the_free_reactants_at_298_K_kJ_mol": {"ωB97M-V": -155.3, "PW6B95-D3(BJ)": -152.1, "PBE0-D3(BJ)": -146.9, "r²SCAN-D4": -157.6, "range": "10.7 kJ/mol, 7% of their mean size", "signs": "agree"}, "entropy_at_298_K_J_mol_K": -144.2, "parting": ["Ga–F 2.02 Å, order 0.35", "Si–Cl 4.88 Å, order 0.00"], "forming": ["Ga–Cl 2.12 Å, order 1.15", "Si–F 1.70 Å, order 0.76"], "charge_on_the_first_reactants_atoms_e": -0.15}, {"what": "the reactants' complex", "enthalpy_over_the_free_reactants_at_298_K_kJ_mol": {"ωB97M-V": -81.1, "PW6B95-D3(BJ)": -80.7, "PBE0-D3(BJ)": -80.2, "r²SCAN-D4": -86.0, "range": "5.8 kJ/mol, 7% of their mean size", "signs": "agree"}, "entropy_at_298_K_J_mol_K": -146.4, "parting": ["Ga–F 1.76 Å, order 0.92", "Si–Cl 2.17 Å, order 0.81"], "forming": ["Ga–Cl 2.38 Å, order 0.46", "Si–F 3.38 Å, order 0.00"], "charge_on_the_first_reactants_atoms_e": -0.32}]}], "rates": {"°C": [100, 200, 300, 400], "log10_rate_constant_cm3_per_molecule_and_s": {"ωB97M-V": [-10.2, -11.1, -11.7, -12.1], "PW6B95-D3(BJ)": [-10.5, -11.3, -11.9, -12.2], "PBE0-D3(BJ)": [-11.0, -11.8, -12.2, -12.6], "r²SCAN-D4": [-10.0, -10.8, -11.5, -11.9], "CCSD(T)": [-11.1, -11.8, -12.3, -12.6], "range": [1.1, 1.0, 0.8, 0.7]}, "ωB97M-V_log10_chance_per_collision": [-0.7, -1.6, -2.2, -2.6], "ωB97M-V_limited_at_300_°C_by": "a saddle", "ωB97M-V_tunnelling_factor_at_the_highest_saddle": [1.0, 1.0, 1.0, 1.0]}, "doubts": ["Some of these results are doubtful; see the notes after them."], "notes_on_the_results": {"doubts": ["Its highest saddle lies below the free reactants in electronic energy, where transition-state theory overstates the rate. No barrier was sought on the way into the complex before it."]}, "run_times": ["search over shapes, conformers and spins, with the learned potential OrbMol-v2, 4 runs (4 to 14 atoms): 13 to 29 s each on 4 vCPUs (AMD EPYC, Intel Xeon).", "ωB97X-D3(BJ) relaxations and vibrations, and single points in four functionals, in PySCF, 2 runs (4 atoms): 86 to 106 s each on 4 vCPUs (AMD EPYC, Intel Xeon).", "ωB97X-D3(BJ) relaxations and vibrations, and single points in four functionals, in PySCF, 2 runs (14 atoms): 220 to 279 s each on 8 vCPUs (Intel Xeon).", "search for a reaction's path, with the learned potential OrbMol-v2, 2 runs (18 atoms): 419 to 708 s each on 16 vCPUs (AMD EPYC).", "ωB97X-D3(BJ) saddle search and vibrations, and single points in four functionals, in PySCF (18 atoms): 860 s on 16 vCPUs (AMD EPYC).", "ωB97X-D3(BJ) relaxation of a complex, its vibrations, and single points in four functionals, in PySCF, 2 runs (18 atoms): 1,184 to 1,596 s each on 16 vCPUs (AMD EPYC).", "CCSD(T) in a triple-zeta basis, and MP2 in that and a quadruple-zeta one, in PySCF (18 atoms): 7,282 s on 32 vCPUs (AMD EPYC).", "CCSD(T) in a triple-zeta basis, and MP2 in that and a quadruple-zeta one, in PySCF (4 atoms): 91 s on 4 vCPUs (Intel Xeon).", "CCSD(T) in a triple-zeta basis, and MP2 in that and a quadruple-zeta one, in PySCF (14 atoms): 504 s on 16 vCPUs (AMD EPYC).", "CCSD(T) in a triple-zeta basis, and MP2 in that and a quadruple-zeta one, in PySCF, 2 runs (4 to 14 atoms): 58 to 721 s each on 8 vCPUs (AMD EPYC)."]}